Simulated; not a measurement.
{"material": "P-43n Ag₃PO₄(110) on Ia-3d Y₃Al₅O₁₂(110)", "family": "junctions of semiconductors and insulators", "design": {"substrate": "Y3Al5O12", "film": "Ag3PO4", "fit": 1}, "method": "One abrupt interface between two stoichiometric slabs in vacuum, at 0 K, with the film strained to the substrate. Indices are on the axes of each space group's standard setting. Each crystal was relaxed beforehand in r²SCAN+rVV10 in VASP. The learned potential PET-MAD ranked its faces and endings, and with D3 chose the arrangement, and but for magnetic metals and some other magnets set the film's thinning and inner displacements and each slab's far face, which DFT holds as they are. r²SCAN+rVV10 in our DFT code (PAW, 480 eV, dipole correction) relaxed up to 6 Å on each side of the interface, and the same atoms of each slab alone, for up to three pairs of endings. The values are those of the pair with the highest work of separation less the cost of its two cuts, which is the potential's less what the bare slabs gain in DFT. That pair's bare substrate is then looked up in a table, made once beforehand, of the slabs that this library's calculations relaxed for the same cut of that face. The lowest in the same cell and on the same k-mesh is taken, unless one on another mesh, or in a smaller cell that tiles this one, is clearly lower. Any with more paired anions is passed over. The table's slab is run as it stands, in this cell and on this k-mesh, and here it's 0.26 J/m² lower than the search's own. So the work of separation, the substrate's bare levels and the dipole are that slab's. The bare film is the search's own, and may not be its lowest. The field that carries the joined cell's band edges to the interface is still fitted with the search's own slab. Band edges are those of the unstrained bulk crystals in HSE06, plus any spin–orbit shift, lined up by the atoms' potentials in each slab's middle, and followed to the interface along any field there. The spin–orbit shifts of Y₃Al₅O₁₂ and Ag₃PO₄ are from r²SCAN in VASP.", "check_against_measurements": {"summary": "The valence offsets were compared with published measurements on 103 pairs, whatever face was measured, and the conduction offsets on 40, many of them derived from measured gaps. They were 0.91 and 0.93 eV off (root mean square). Half of the valence offsets were within 0.38 eV, but 19 missed by over 1 eV, and the worst by 3.9 eV. Sorted afterwards, those with a face that is said to be made neutral by a partly filled plane, or with a warning of a field, did no better than predicting no change, and those with a gap of over 6 eV were about 1.2 eV off. The work and the dipole are unchecked. About a fifth of the library was added after this comparison: most of its magnets, ordered alloys and semimetals, every crystal of over 24 atoms, and those with Pr, Nd or a noble gas.", "properties": {"valence offset": {"bar": "missed, with a mean error in a change of 0.92 eV, against a bar of 0.35 and 1.76 for predicting no change", "least_change_taken_as_resolved": "0.95 eV"}, "conduction offset": {"bar": "missed, with a mean error in a change of 0.70 eV, against a bar of 0.35 and 1.42 for predicting no change", "least_change_taken_as_resolved": "0.95 eV"}}}, "warnings": ["Only those faces of Y₃Al₅O₁₂ that have small cells were tried, so it may have one of lower energy.", "Nothing tests how far the two crystals would react in time, or whether this interface could be grown. Other faces, endings or oxygen contents can give very different values."], "caution": "Some of these results are doubtful; see the notes after them.", "substrate": {"formula": "Y3Al5O12", "space_group": "Ia-3d", "lattice_lengths_A": [11.98, 11.98, 11.98], "face": "(110)", "cells_in_the_ending": 1, "outer_planes_before_relaxing": "O, YAl at 0.4 Å, O₃ at 1.0 Å, Y₂Al₂O₄ at 1.6 Å (the cut goes through a plane of O₄, and leaves it partly filled, with O)", "on_the_relaxed_bare_face": "each element's outermost atom lies at a depth of 0.0 Å for O, 0.6 Å for Y and 0.7 Å for Al", "hse06_gap_eV": 6.25, "r2scan_rvv10_gap_without_spin_orbit_coupling_eV": 5.06, "spin_orbit_coupling_included": true, "bare_ionisation_energy_eV": 7.45, "bare_electron_affinity_eV": 1.2}, "film": {"formula": "Ag3PO4", "space_group": "P-43n", "lattice_lengths_A": [5.982, 5.982, 5.982], "face": "(110)", "cells_in_the_ending": 1, "outer_planes_before_relaxing": "Ag, Ag₂O₂ at 1.0 Å, P₂O₄ at 2.1 Å (the cut goes through a plane of Ag₂, and leaves it partly filled, with Ag)", "on_the_relaxed_bare_face": "each element's outermost atom lies at a depth of 0.0 Å for Ag, 0.3 Å for O and 1.3 Å for P", "note": "The lattice lengths are the unstrained crystal's, and the bare levels the strained film's.", "hse06_gap_eV": 1.77, "r2scan_rvv10_gap_without_spin_orbit_coupling_eV": 0.56, "spin_orbit_coupling_included": true, "bare_ionisation_energy_eV": 6.36, "bare_electron_affinity_eV": 4.59}, "fit": "2 cells of Ag₃PO₄(110) on 1 of Y₃Al₅O₁₂(110), with [1-1-1] along [1-1-1], in 101.5 Å² and 392 atoms; the film is strained by +0.1% and +0.1% in the plane and −0.1% along its normal", "values": {"valence_offset_eV": 0.84, "conduction_offset_eV": -3.63, "work_of_separation_J_per_m2": 1.64, "shortest_distance_across_A": 1.79, "interface_dipole_eV": -0.24, "alignment": "straddling (type I), with the lower conduction edge in Ag₃PO₄ and the higher valence edge in Ag₃PO₄"}, "standard_errors": {}, "definitions": {"valence_offset_eV": "The film's valence edge less the substrate's.", "conduction_offset_eV": "The film's conduction edge less the substrate's.", "work_of_separation_J_per_m2": "The energy to part the interface into two relaxed slabs, with the film still strained.", "shortest_distance_across_A": "The shortest distance between an atom of the substrate and one of the film.", "interface_dipole_eV": "How far joining raises the film's levels against the substrate's, from where a common vacuum level puts them."}, "search": ["the learned potential PET-MAD, with D3's dispersion, relaxed 32 placings, and has a work of separation of 1.95 J/m² for this one, against its own bare slabs", "Y₃Al₅O₁₂ ends, before relaxing and in one cell of its face, in O, YAl at 0.4 Å, O₃ at 1.0 Å, Y₂Al₂O₄ at 1.6 Å (the cut goes through a plane of O₄, and leaves it partly filled, with O)", "Ag₃PO₄ ends, before relaxing and in one cell of its face, in Ag, Ag₂O₂ at 1.0 Å, P₂O₄ at 2.1 Å (the cut goes through a plane of Ag₂, and leaves it partly filled, with Ag)"], "other_endings": [], "bonding": "shortest distance across 1.79 Å (O–Al, the film's atom first); contacts within 1.17 times their covalent radii and 0.7 Å of both atoms' shortest: O–Al 2.0 per nm² at 1.79–1.82 Å, Ag–O 4.9 per nm² at 2.05–2.34 Å, O–Y 3.9 per nm² at 2.31–2.47 Å", "structure": {"cell_A": [[10.375, 0.0, 0.0], [-3.458, 9.782, 0.0], [0.0, 0.0, 60.48]], "symbols": "O Y Al O O O Y Y Al Al O O O O O O O O Al Al Al Al O O O O O O O O Y Y Al Al O O O O Y Y Al Al O O O O Y Y Al Al O O O O O O O O Al Al Al Al O O O O O O O O Y Y Al Al O O O O Y Y Al Al O O O O Y Y Al Al O O O O O O O O Al Al Al Al O O O O O O O O Y Y Al Al O O O O Y Y Al Al O O O O Y Y Al Al O O O O O O O O Al Al Al Al O O O O O O O O Y Y Al Al O O O O Y Y Al Al O O O O Y Y Al Al O O O O O O O O Al Al Al Al O O O O O O O O Y Y Al Al O O O Y Al O Ag O O Ag Ag P P O O O O Ag Ag O O Ag Ag O O Ag Ag P P O O O O Ag Ag O O Ag Ag O O Ag Ag P P O O O O Ag Ag O O Ag Ag O O Ag Ag P P O O O O Ag Ag O O Ag Ag O O Ag Ag P P O O O O Ag Ag O O Ag Ag O O Ag Ag P P O O O O Ag Ag O O Ag Ag O O Ag Ag P P O O O O Ag Ag O O Ag Ag O O Ag Ag P P O O O O Ag Ag O O Ag Ag O O Ag Ag P P O O O O Ag Ag O O Ag Ag O O Ag Ag P P O O O O Ag Ag O O Ag Ag O O Ag Ag P P O O O O Ag Ag O O Ag Ag O O Ag Ag P P O O O O Ag Ag O O Ag", "substrate_atoms": 200, "positions_from_the_learned_potential_A": [[2.89, 2.3, 7.07], [6.27, 4.74, 7.42], [4.39, 2.21, 7.84], [6.03, 1.92, 7.17], [2.37, 5.06, 7.85], [-0.4, 4.88, 7.78], [1.13, 3.18, 7.94], [0.95, 6.58, 8.26], [4.17, 7.96, 8.47], [7.53, 1.71, 8.16], [9.15, 1.07, 8.06], [2.61, 8.51, 8.18], [7.46, 6.0, 8.52], [4.8, 3.78, 8.6], [4.73, 6.34, 8.41], [7.62, 3.45, 8.61], [0.26, 8.62, 9.14], [1.24, 1.22, 9.15], [10.16, 0.24, 9.36], [-1.57, 4.86, 9.2], [3.47, 4.93, 9.28], [1.76, 9.61, 9.4], [6.73, 1.01, 9.62], [5.3, 8.72, 9.53], [2.34, 3.56, 9.96], [-0.52, 6.25, 10.03], [-0.54, 3.62, 10.15], [2.37, 6.26, 10.13], [-2.57, 8.49, 10.22], [4.19, 1.4, 9.62], [6.21, 6.73, 10.26], [6.19, 3.14, 10.42], [2.49, 1.82, 10.19], [-0.86, 7.96, 10.29], [4.67, 4.9, 10.84], [7.5, 4.93, 10.86], [2.14, 9.02, 11.09], [9.82, 0.8, 11.07], [0.88, 4.87, 11.37], [7.76, 0.02, 11.5], [2.6, 7.35, 11.48], [9.49, 2.49, 11.43], [4.29, 7.56, 11.88], [7.8, 2.3, 11.9], [-0.49, 8.42, 12.0], [2.28, 1.38, 11.91], [4.28, 0.58, 12.51], [-2.61, 9.16, 12.43], [7.79, 5.51, 12.49], [4.31, 4.3, 12.45], [5.27, 2.79, 12.48], [6.8, 6.98, 12.51], [0.14, 3.12, 12.71], [1.59, 6.66, 12.71], [-0.89, 5.78, 12.85], [2.62, 4.0, 12.85], [5.65, 9.19, 13.37], [6.45, 0.59, 13.37], [6.92, 2.45, 13.54], [1.73, 2.45, 13.54], [5.19, 7.34, 13.54], [-0.0, 7.34, 13.54], [4.72, 5.48, 13.71], [7.38, 4.3, 13.71], [0.89, 8.89, 14.23], [0.84, 0.89, 14.23], [3.32, 1.77, 14.37], [-1.59, 8.01, 14.37], [8.51, 2.06, 14.54], [3.6, 7.72, 14.54], [-0.86, 4.28, 14.6], [2.59, 5.5, 14.6], [2.59, 9.17, 14.6], [9.51, 0.61, 14.6], [0.47, 6.26, 15.06], [1.26, 3.52, 15.06], [6.08, 7.16, 15.23], [6.02, 2.62, 15.23], [2.59, -0.0, 15.66], [6.05, 4.89, 15.66], [7.78, 7.34, 15.66], [4.32, 2.45, 15.66], [8.18, 5.67, 16.09], [3.92, 4.11, 16.09], [9.21, 0.08, 16.26], [2.9, 9.7, 16.26], [4.32, 7.95, 16.72], [7.78, 1.83, 16.72], [0.86, 3.06, 16.72], [0.86, 6.72, 16.72], [2.57, 6.26, 16.78], [-0.84, 3.52, 16.78], [4.02, 1.28, 16.95], [-2.29, 8.51, 16.95], [1.17, 1.36, 17.09], [0.56, 8.42, 17.09], [7.05, 3.83, 17.61], [5.05, 5.95, 17.61], [3.46, 4.89, 17.78], [5.19, -0.0, 17.78], [0.0, 0.0, 17.78], [-1.73, 4.89, 17.78], [-0.14, 5.95, 17.95], [1.87, 3.83, 17.95], [5.75, 8.42, 18.47], [6.35, 1.36, 18.47], [2.9, 8.51, 18.61], [9.21, 1.28, 18.61], [4.35, 3.52, 18.78], [7.75, 6.26, 18.78], [2.59, 1.83, 18.84], [-0.86, 7.95, 18.84], [6.05, 6.72, 18.84], [6.05, 3.06, 18.84], [-2.29, 9.7, 19.3], [4.02, 0.08, 19.3], [-1.26, 4.11, 19.47], [2.99, 5.67, 19.47], [4.32, 9.78, 19.9], [0.86, 4.89, 19.9], [-0.86, 2.45, 19.9], [2.59, 7.34, 19.9], [0.84, 2.62, 20.32], [0.89, 7.16, 20.32], [6.45, 3.52, 20.49], [5.65, 6.26, 20.49], [7.78, 5.5, 20.95], [4.32, 4.28, 20.95], [4.32, 0.61, 20.95], [-2.59, 9.17, 20.95], [-1.59, 7.72, 21.01], [3.32, 2.06, 21.01], [3.6, 8.01, 21.18], [8.51, 1.77, 21.18], [6.02, 0.89, 21.32], [6.08, 8.89, 21.32], [2.2, 4.3, 21.85], [-0.47, 5.48, 21.85], [-0.0, 7.34, 22.01], [5.19, 7.34, 22.01], [1.73, 2.45, 22.01], [6.92, 2.45, 22.01], [1.26, 0.59, 22.18], [0.47, 9.19, 22.18], [7.82, 3.99, 22.68], [4.28, 5.78, 22.67], [6.78, 6.66, 22.82], [5.32, 3.13, 22.81], [1.6, 6.97, 23.05], [0.14, 2.81, 23.03], [2.6, 9.14, 23.06], [9.5, 0.63, 23.09], [-0.85, 4.27, 23.07], [2.58, 5.51, 23.09], [7.37, 1.37, 23.54], [4.71, 8.41, 23.53], [2.62, 2.26, 23.67], [-0.9, 7.55, 23.69], [6.06, 4.87, 24.16], [-0.9, 9.77, 24.06], [4.3, 2.48, 24.08], [-2.59, 7.32, 24.11], [4.66, 0.8, 24.52], [-2.99, 9.0, 24.53], [2.32, 4.93, 24.73], [-0.54, 4.83, 24.69], [0.89, 3.14, 25.28], [0.93, 6.68, 25.38], [4.33, 7.92, 25.18], [7.77, 1.85, 25.2], [9.47, 1.33, 25.26], [2.64, 8.48, 25.28], [7.46, 6.15, 25.38], [4.65, 3.57, 25.41], [4.7, 6.25, 25.48], [7.46, 3.53, 25.58], [0.23, 8.76, 26.28], [1.68, 1.0, 26.06], [-3.4, 9.73, 26.22], [-1.7, 4.91, 26.24], [3.51, 4.93, 26.28], [5.15, 0.1, 26.1], [6.74, 0.99, 26.4], [5.34, 8.69, 26.41], [2.49, 3.41, 26.95], [-0.67, 6.32, 26.83], [-0.5, 3.66, 26.95], [2.38, 6.19, 26.98], [-2.59, 8.41, 27.26], [4.47, 1.23, 27.43], [6.15, 6.65, 27.32], [6.09, 3.19, 27.49], [2.87, 1.76, 27.09], [-0.93, 7.93, 27.36], [4.75, 4.93, 27.67], [7.51, 5.0, 27.74], [9.97, 0.86, 27.84], [7.92, 0.05, 28.09], [-0.83, 2.56, 28.18], [7.87, 2.22, 28.55], [1.86, 2.26, 53.41], [3.46, 0.47, 53.13], [1.79, 4.81, 53.18], [-0.15, 3.97, 52.64], [-0.34, 8.1, 52.73], [7.68, 6.02, 51.97], [2.38, 5.79, 52.14], [0.47, 0.86, 52.16], [1.9, 7.25, 52.4], [-1.17, 6.1, 52.23], [7.16, 7.46, 51.73], [-1.89, 9.31, 50.74], [5.25, 7.74, 50.64], [3.96, 0.28, 50.67], [1.9, 5.36, 50.71], [2.01, 8.72, 49.93], [0.13, 6.45, 49.95], [3.73, 7.72, 48.99], [-1.44, 7.75, 49.0], [6.95, 6.52, 48.74], [-0.19, 0.53, 48.75], [0.8, 3.57, 47.73], [-0.93, 8.46, 47.71], [0.62, 8.44, 47.71], [2.03, 0.14, 47.71], [5.81, 8.44, 47.73], [0.3, 5.04, 47.72], [1.65, 6.63, 46.64], [-1.8, 5.41, 46.69], [3.74, 7.73, 46.47], [-1.45, 7.73, 46.45], [1.68, 1.17, 45.6], [6.87, 8.5, 45.62], [3.73, 0.4, 44.77], [2.01, 5.28, 44.75], [-0.08, 4.19, 44.58], [-0.07, 7.86, 44.52], [7.72, 6.02, 43.51], [2.53, 6.01, 43.49], [0.62, 1.11, 43.48], [2.03, 7.48, 43.49], [-1.11, 6.0, 43.51], [7.21, 7.48, 43.5], [-1.81, 9.08, 42.41], [5.12, 7.86, 42.47], [3.74, 0.39, 42.24], [2.0, 5.29, 42.23], [1.68, 8.51, 41.38], [-0.05, 6.06, 41.39], [3.73, 7.74, 40.54], [-1.44, 7.73, 40.53], [6.84, 6.63, 40.35], [-0.07, 0.52, 40.3], [0.8, 3.57, 39.28], [-0.93, 8.46, 39.26], [0.62, 8.44, 39.26], [2.03, 0.14, 39.27], [5.81, 8.44, 39.29], [0.3, 5.04, 39.27], [1.65, 6.63, 38.19], [-1.8, 5.41, 38.25], [3.74, 7.73, 38.02], [-1.45, 7.73, 38.0], [1.68, 1.17, 37.16], [6.87, 8.5, 37.17], [3.73, 0.4, 36.32], [2.01, 5.28, 36.3], [-0.08, 4.19, 36.13], [-0.07, 7.86, 36.08], [7.72, 6.02, 35.06], [2.53, 6.01, 35.04], [0.62, 1.11, 35.04], [2.03, 7.48, 35.04], [-1.11, 6.0, 35.06], [7.21, 7.48, 35.05], [-1.67, 8.9, 33.95], [5.04, 7.84, 33.97], [3.77, 0.35, 33.79], [1.98, 5.29, 33.78], [2.19, 8.59, 32.91], [0.12, 6.4, 32.98], [4.24, 7.66, 31.7], [-0.86, 7.88, 31.64], [7.43, 6.39, 31.55], [0.34, 0.61, 31.99], [0.72, 3.61, 30.86], [-0.14, 8.51, 30.45], [1.42, 8.39, 30.57], [2.96, 0.24, 30.35], [6.56, 8.47, 31.1], [0.25, 5.06, 30.82], [2.15, 7.13, 28.81], [-1.43, 5.35, 29.31], [5.04, 7.74, 29.21], [-0.54, 7.84, 29.12], [1.21, 0.38, 29.15], [5.32, 7.15, 53.41], [6.92, 5.36, 53.13], [5.24, 9.7, 53.18], [3.31, 8.86, 52.64], [6.58, 3.21, 52.73], [4.22, 1.13, 51.97], [9.3, 0.9, 52.14], [3.92, 5.75, 52.16], [8.82, 2.35, 52.4], [5.75, 1.21, 52.23], [3.7, 2.57, 51.73], [5.03, 4.42, 50.74], [1.79, 2.85, 50.64], [7.42, 5.17, 50.67], [8.81, 0.47, 50.71], [8.92, 3.83, 49.93], [7.04, 1.55, 49.95], [0.27, 2.83, 48.99], [5.48, 2.86, 49.0], [3.5, 1.63, 48.74], [3.27, 5.42, 48.75], [4.26, 8.46, 47.73], [5.99, 3.57, 47.71], [7.54, 3.55, 47.71], [5.48, 5.03, 47.71], [2.35, 3.55, 47.73], [7.21, 0.15, 47.72], [8.57, 1.74, 46.64], [5.12, 0.52, 46.69], [0.28, 2.84, 46.47], [5.46, 2.84, 46.45], [5.14, 6.07, 45.6], [3.41, 3.61, 45.62], [7.19, 5.29, 44.77], [8.93, 0.39, 44.75], [3.38, 9.08, 44.58], [6.85, 2.97, 44.52], [4.26, 1.13, 43.51], [9.45, 1.12, 43.49], [4.08, 6.0, 43.48], [8.94, 2.59, 43.49], [5.81, 1.11, 43.51], [3.76, 2.59, 43.5], [5.11, 4.19, 42.41], [1.66, 2.97, 42.47], [7.2, 5.28, 42.24], [8.92, 0.39, 42.23], [8.6, 3.62, 41.38], [6.87, 1.17, 41.39], [0.27, 2.85, 40.54], [5.47, 2.84, 40.53], [3.38, 1.74, 40.35], [3.39, 5.42, 40.3], [4.26, 8.46, 39.28], [5.99, 3.57, 39.26], [7.54, 3.55, 39.26], [5.48, 5.03, 39.27], [2.35, 3.55, 39.29], [7.21, 0.15, 39.27], [8.57, 1.74, 38.19], [5.12, 0.52, 38.25], [0.28, 2.84, 38.02], [5.46, 2.84, 38.0], [5.14, 6.07, 37.16], [3.41, 3.61, 37.17], [7.19, 5.29, 36.32], [8.93, 0.39, 36.3], [3.38, 9.08, 36.13], [6.85, 2.97, 36.08], [4.26, 1.13, 35.06], [9.45, 1.12, 35.04], [4.08, 6.0, 35.04], [8.94, 2.59, 35.04], [5.81, 1.11, 35.06], [3.76, 2.59, 35.05], [5.13, 4.18, 33.97], [1.6, 3.04, 34.17], [7.2, 5.31, 33.79], [8.93, 0.39, 33.77], [8.81, 3.96, 33.05], [7.07, 1.38, 33.1], [0.18, 2.88, 32.13], [5.5, 2.53, 32.16], [3.14, 1.82, 32.15], [2.74, 5.93, 31.53], [5.08, 8.36, 30.64], [5.72, 3.68, 31.09], [7.2, 4.12, 31.08], [4.85, 4.86, 31.46], [2.25, 3.49, 30.9], [4.47, 9.77, 30.39], [8.34, 2.17, 30.88], [5.44, 0.8, 30.03], [0.18, 2.83, 29.64], [5.35, 3.01, 29.73], [3.21, 4.52, 29.16]], "relaxed_positions_A": [[2.89, 2.3, 7.07], [6.27, 4.74, 7.42], [4.39, 2.21, 7.84], [6.03, 1.92, 7.17], [2.37, 5.06, 7.85], [-0.4, 4.88, 7.78], [1.13, 3.18, 7.94], [0.95, 6.58, 8.26], [4.17, 7.96, 8.47], [7.53, 1.71, 8.16], [9.15, 1.07, 8.06], [2.61, 8.51, 8.18], [7.46, 6.0, 8.52], [4.8, 3.78, 8.6], [4.73, 6.34, 8.41], [7.62, 3.45, 8.61], [0.26, 8.62, 9.14], [1.24, 1.22, 9.15], [10.16, 0.24, 9.36], [-1.57, 4.86, 9.2], [3.47, 4.93, 9.28], [1.76, 9.61, 9.4], [6.73, 1.01, 9.62], [5.3, 8.72, 9.53], [2.34, 3.56, 9.96], [-0.52, 6.25, 10.03], [-0.54, 3.62, 10.15], [2.37, 6.26, 10.13], [-2.57, 8.49, 10.22], [4.19, 1.4, 9.62], [6.21, 6.73, 10.26], [6.19, 3.14, 10.42], [2.49, 1.82, 10.19], [-0.86, 7.96, 10.29], [4.67, 4.9, 10.84], [7.5, 4.93, 10.86], [2.14, 9.02, 11.09], [9.82, 0.8, 11.07], [0.88, 4.87, 11.37], [7.76, 0.02, 11.5], [2.6, 7.35, 11.48], [9.49, 2.49, 11.43], [4.29, 7.56, 11.88], [7.8, 2.3, 11.9], [-0.49, 8.42, 12.0], [2.28, 1.38, 11.91], [4.28, 0.58, 12.51], [-2.61, 9.16, 12.43], [7.79, 5.51, 12.49], [4.31, 4.3, 12.45], [5.27, 2.79, 12.48], [6.8, 6.98, 12.51], [0.14, 3.12, 12.71], [1.59, 6.66, 12.71], [-0.89, 5.78, 12.85], [2.62, 4.0, 12.85], [5.65, 9.19, 13.37], [6.45, 0.59, 13.37], [6.92, 2.45, 13.54], [1.73, 2.45, 13.54], [5.19, 7.34, 13.54], [0.0, 7.34, 13.54], [4.72, 5.48, 13.71], [7.38, 4.3, 13.71], [0.89, 8.89, 14.23], [0.84, 0.89, 14.23], [3.32, 1.77, 14.37], [-1.59, 8.01, 14.37], [8.51, 2.06, 14.54], [3.6, 7.72, 14.54], [-0.86, 4.28, 14.6], [2.59, 5.5, 14.6], [2.59, 9.17, 14.6], [9.51, 0.61, 14.6], [0.47, 6.26, 15.06], [1.26, 3.52, 15.06], [6.08, 7.16, 15.23], [6.02, 2.62, 15.23], [2.59, 0.0, 15.66], [6.05, 4.89, 15.66], [7.78, 7.34, 15.66], [4.32, 2.45, 15.66], [8.18, 5.67, 16.09], [3.92, 4.11, 16.09], [9.21, 0.08, 16.26], [2.9, 9.7, 16.26], [4.32, 7.95, 16.72], [7.78, 1.83, 16.72], [0.86, 3.06, 16.72], [0.86, 6.72, 16.72], [2.57, 6.26, 16.78], [-0.84, 3.52, 16.78], [4.02, 1.28, 16.95], [-2.29, 8.51, 16.95], [1.17, 1.36, 17.09], [0.56, 8.42, 17.09], [7.05, 3.83, 17.61], [5.05, 5.95, 17.61], [3.46, 4.89, 17.78], [5.19, 0.0, 17.78], [0.0, 0.0, 17.78], [-1.73, 4.89, 17.78], [-0.14, 5.95, 17.95], [1.87, 3.83, 17.95], [5.75, 8.42, 18.47], [6.35, 1.36, 18.47], [2.9, 8.51, 18.61], [9.21, 1.28, 18.61], [4.35, 3.52, 18.78], [7.75, 6.26, 18.78], [2.59, 1.83, 18.84], [-0.86, 7.95, 18.84], [6.05, 6.72, 18.84], [6.05, 3.06, 18.84], [-2.29, 9.7, 19.3], [4.02, 0.08, 19.3], [-1.26, 4.11, 19.47], [2.99, 5.67, 19.47], [4.32, 9.78, 19.9], [0.86, 4.89, 19.9], [-0.86, 2.45, 19.9], [2.59, 7.34, 19.9], [0.84, 2.62, 20.32], [0.89, 7.16, 20.32], [6.45, 3.52, 20.49], [5.65, 6.26, 20.49], [7.78, 5.5, 20.95], [4.32, 4.28, 20.95], [4.32, 0.61, 20.95], [-2.59, 9.17, 20.95], [-1.59, 7.72, 21.01], [3.32, 2.06, 21.01], [3.6, 8.01, 21.18], [8.51, 1.77, 21.18], [6.02, 0.89, 21.32], [6.08, 8.89, 21.32], [2.2, 4.3, 21.85], [-0.47, 5.48, 21.85], [0.0, 7.34, 22.01], [5.19, 7.34, 22.01], [1.73, 2.45, 22.01], [6.92, 2.45, 22.01], [1.26, 0.59, 22.18], [0.47, 9.19, 22.18], [7.82, 3.99, 22.7], [4.29, 5.79, 22.69], [6.79, 6.66, 22.83], [5.32, 3.12, 22.81], [1.6, 6.97, 23.05], [0.14, 2.81, 23.04], [2.6, 9.14, 23.05], [9.5, 0.63, 23.08], [-0.85, 4.27, 23.07], [2.59, 5.51, 23.09], [7.36, 1.37, 23.55], [4.71, 8.42, 23.53], [2.62, 2.27, 23.68], [-0.89, 7.55, 23.71], [6.06, 4.88, 24.15], [-0.9, 9.78, 24.03], [4.31, 2.48, 24.09], [-2.58, 7.32, 24.12], [4.65, 0.8, 24.53], [-2.98, 8.99, 24.55], [2.33, 4.94, 24.74], [-0.54, 4.84, 24.69], [0.9, 3.14, 25.27], [0.93, 6.68, 25.36], [4.33, 7.92, 25.18], [7.77, 1.85, 25.2], [9.47, 1.33, 25.27], [2.64, 8.47, 25.29], [7.46, 6.16, 25.39], [4.66, 3.56, 25.42], [4.7, 6.25, 25.48], [7.46, 3.53, 25.59], [0.25, 8.75, 26.32], [1.69, 1.01, 26.07], [-3.39, 9.73, 26.22], [-1.69, 4.91, 26.24], [3.53, 4.93, 26.27], [5.16, 0.09, 26.1], [6.75, 0.99, 26.41], [5.35, 8.68, 26.42], [2.5, 3.42, 26.95], [-0.67, 6.32, 26.84], [-0.5, 3.66, 26.95], [2.38, 6.19, 27.02], [-2.58, 8.43, 27.29], [4.47, 1.22, 27.46], [6.15, 6.64, 27.34], [6.1, 3.2, 27.49], [2.9, 1.77, 27.06], [-0.93, 7.93, 27.37], [4.76, 4.93, 27.67], [7.53, 5.0, 27.77], [9.96, 0.85, 27.84], [7.92, 0.04, 28.08], [-0.83, 2.55, 28.17], [7.87, 2.21, 28.56], [1.88, 2.28, 53.41], [3.48, 0.49, 53.13], [1.8, 4.83, 53.17], [-0.13, 3.99, 52.64], [-0.32, 8.12, 52.73], [7.7, 6.04, 51.96], [2.4, 5.81, 52.14], [0.48, 0.88, 52.16], [1.92, 7.26, 52.39], [-1.15, 6.12, 52.22], [7.18, 7.48, 51.72], [-1.87, 9.33, 50.73], [5.26, 7.76, 50.64], [3.98, 0.3, 50.67], [1.91, 5.38, 50.7], [2.02, 8.74, 49.93], [0.14, 6.46, 49.94], [3.74, 7.74, 48.99], [-1.42, 7.77, 48.99], [6.97, 6.54, 48.73], [-0.17, 0.55, 48.75], [0.82, 3.59, 47.72], [-0.91, 8.48, 47.71], [0.64, 8.46, 47.7], [2.04, 0.16, 47.71], [5.83, 8.46, 47.73], [0.32, 5.06, 47.72], [1.67, 6.65, 46.63], [-1.78, 5.43, 46.69], [3.76, 7.75, 46.46], [-1.44, 7.75, 46.44], [1.7, 1.19, 45.6], [6.89, 8.52, 45.61], [3.75, 0.42, 44.76], [2.03, 5.3, 44.75], [-0.06, 4.21, 44.57], [-0.05, 7.88, 44.52], [7.74, 6.04, 43.5], [2.55, 6.03, 43.48], [0.64, 1.13, 43.48], [2.04, 7.5, 43.49], [-1.09, 6.02, 43.51], [7.23, 7.5, 43.49], [-1.79, 9.1, 42.41], [5.14, 7.88, 42.46], [3.76, 0.41, 42.24], [2.02, 5.3, 42.22], [1.7, 8.53, 41.38], [-0.03, 6.08, 41.39], [3.75, 7.76, 40.54], [-1.43, 7.75, 40.52], [6.86, 6.65, 40.35], [-0.05, 0.54, 40.3], [0.82, 3.59, 39.28], [-0.91, 8.48, 39.26], [0.64, 8.46, 39.25], [2.04, 0.16, 39.26], [5.83, 8.46, 39.28], [0.32, 5.06, 39.27], [1.67, 6.65, 38.19], [-1.78, 5.43, 38.24], [3.76, 7.75, 38.02], [-1.44, 7.75, 38.0], [1.7, 1.19, 37.15], [6.89, 8.52, 37.16], [3.75, 0.42, 36.32], [2.03, 5.3, 36.3], [-0.06, 4.21, 36.13], [-0.05, 7.88, 36.07], [7.74, 6.04, 35.06], [2.55, 6.03, 35.04], [0.64, 1.13, 35.03], [2.04, 7.5, 35.04], [-1.09, 6.02, 35.06], [7.23, 7.5, 35.05], [-1.66, 8.94, 33.93], [5.08, 7.84, 33.93], [3.79, 0.37, 33.79], [2.0, 5.31, 33.78], [2.15, 8.57, 32.89], [0.09, 6.35, 32.97], [4.19, 7.65, 31.71], [-0.9, 7.86, 31.67], [7.42, 6.37, 31.48], [0.27, 0.62, 31.96], [0.73, 3.59, 30.86], [-0.17, 8.49, 30.48], [1.38, 8.36, 30.6], [2.93, 0.22, 30.38], [6.51, 8.46, 31.17], [0.3, 5.06, 30.83], [2.1, 7.11, 28.82], [-1.36, 5.37, 29.29], [5.06, 7.72, 29.23], [-0.57, 7.82, 29.15], [1.14, 0.32, 29.21], [5.33, 7.17, 53.41], [6.94, 5.38, 53.13], [5.26, 9.72, 53.17], [3.33, 8.88, 52.64], [6.6, 3.23, 52.73], [4.24, 1.15, 51.96], [9.31, 0.92, 52.14], [3.94, 5.77, 52.16], [8.84, 2.37, 52.39], [5.76, 1.23, 52.22], [3.72, 2.59, 51.72], [5.04, 4.44, 50.73], [1.8, 2.86, 50.64], [7.43, 5.19, 50.67], [8.83, 0.49, 50.7], [8.94, 3.85, 49.93], [7.06, 1.57, 49.94], [0.29, 2.84, 48.99], [5.49, 2.87, 48.99], [3.51, 1.65, 48.73], [3.29, 5.44, 48.75], [4.28, 8.48, 47.72], [6.01, 3.59, 47.71], [7.56, 3.57, 47.7], [5.5, 5.05, 47.71], [2.37, 3.57, 47.73], [7.23, 0.16, 47.72], [8.59, 1.76, 46.63], [5.14, 0.54, 46.69], [0.3, 2.86, 46.46], [5.48, 2.86, 46.44], [5.16, 6.08, 45.6], [3.43, 3.63, 45.61], [7.21, 5.31, 44.76], [8.95, 0.41, 44.75], [3.4, 9.1, 44.57], [6.87, 2.99, 44.52], [4.28, 1.15, 43.5], [9.47, 1.14, 43.48], [4.1, 6.02, 43.48], [8.96, 2.61, 43.49], [5.83, 1.13, 43.51], [3.77, 2.61, 43.49], [5.13, 4.21, 42.41], [1.68, 2.99, 42.46], [7.22, 5.3, 42.24], [8.94, 0.41, 42.22], [8.62, 3.64, 41.38], [6.89, 1.18, 41.39], [0.29, 2.86, 40.54], [5.49, 2.86, 40.52], [3.4, 1.76, 40.35], [3.41, 5.43, 40.3], [4.28, 8.48, 39.28], [6.01, 3.59, 39.26], [7.56, 3.57, 39.25], [5.5, 5.05, 39.26], [2.37, 3.57, 39.28], [7.23, 0.16, 39.27], [8.59, 1.76, 38.19], [5.14, 0.54, 38.24], [0.3, 2.86, 38.02], [5.48, 2.86, 38.0], [5.16, 6.08, 37.15], [3.43, 3.63, 37.16], [7.21, 5.31, 36.32], [8.95, 0.41, 36.3], [3.4, 9.1, 36.13], [6.87, 2.99, 36.07], [4.28, 1.15, 35.06], [9.47, 1.14, 35.04], [4.1, 6.02, 35.03], [8.96, 2.61, 35.04], [5.83, 1.13, 35.06], [3.77, 2.61, 35.05], [5.16, 4.2, 33.96], [1.61, 3.05, 34.15], [7.21, 5.34, 33.78], [8.94, 0.4, 33.77], [8.77, 3.91, 33.03], [7.06, 1.33, 33.08], [0.19, 2.88, 32.14], [5.52, 2.51, 32.16], [3.17, 1.82, 32.14], [2.73, 5.91, 31.5], [5.05, 8.35, 30.66], [5.71, 3.67, 31.1], [7.19, 4.13, 31.1], [4.83, 4.84, 31.49], [2.26, 3.43, 30.87], [4.43, 9.76, 30.39], [8.31, 2.16, 30.85], [5.37, 0.79, 29.93], [0.14, 2.84, 29.64], [5.36, 3.03, 29.74], [3.18, 4.51, 29.13]], "largest_force_eV_per_A": 0.075}, "notes_on_the_results": {"warnings": ["Y₃Al₅O₁₂'s bare levels, and so the dipole, are those of its partly filled plane, and may be far from a real surface's. So may the line-up, where the crystals hardly bond.", "Ag₃PO₄'s bare levels, and so the dipole, are those of its partly filled plane, and may be far from a real surface's. So may the line-up, where the crystals hardly bond.", "The joined cell has rearranged, moving an atom of Ag in Ag₃PO₄ by 2.0 Å, and another search could end elsewhere.", "Alone, the slab of Y₃Al₅O₁₂ has rearranged, moving an atom of O by 2.8 Å. Its bare levels are that slab's, and the work is measured against it.", "Alone, the slab of Ag₃PO₄ has rearranged, moving an atom of Ag by 1.3 Å. Its bare levels are that slab's, and the work is measured against it.", "The method joins the film to the table's slab again only where under 0.5 J/m² of work is left, so this joined cell is the search's own, and may not be the lowest. A lower one would have a higher work, and could have another line-up and dipole.", "The comparison with measurements had each search's own bare slabs and joined cell, so it doesn't test a work that is found this way."]}, "run_times": ["structure search with the learned potential PET-MAD and D3 (392 atoms): 3,661 s on 16 vCPUs (AMD EPYC).", "r²SCAN+rVV10 potentials and edges of a bulk crystal in our DFT code, 2 runs (16 to 80 atoms): 12 to 13 s each on 16 vCPUs (AMD EPYC, Intel Xeon).", "HSE06 band edges of a bulk crystal in our DFT code (80 atoms): 28 s on 60 vCPUs (AMD EPYC).", "HSE06 band edges of a bulk crystal in our DFT code (16 atoms): 15 s on 16 vCPUs (AMD EPYC).", "r²SCAN+rVV10 relaxation of a slab in our DFT code, 3 runs (192 to 392 atoms): 103 to 3,428 s each on 16 vCPUs (AMD EPYC, Intel Xeon).", "r²SCAN+rVV10 single point of a slab in our DFT code, 3 runs (192 to 392 atoms): 79 to 1,233 s each on 16 vCPUs (AMD EPYC, Intel Xeon).", "r²SCAN+rVV10 single point of the table's slab in our DFT code (200 atoms): 101 s on 16 vCPUs (AMD EPYC).", "HSE06 band edges of Y₃Al₅O₁₂, at listed points and over the zone, in our DFT code (80 atoms): 61 s on 16 vCPUs (AMD EPYC).", "HSE06 band edges of Ag₃PO₄, at listed points and over the zone, in our DFT code (16 atoms): 20 s on 16 vCPUs (AMD EPYC)."]}